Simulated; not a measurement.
{"series": "Ordered monolayers: R = octadecyl; bare rutile GeO₂(110); 3.74 molecules per nm²", "what_changes": "the head", "about": "These values are gathered from the members' own records, and the series may have further members that aren't given here. A pair of members is compared in the methods that have both. The methods disagree on it if two put it in opposite orders, each by more than any stated margin, and it's otherwise too close to tell if one is within that margin. Signs are counted likewise. A percentage is null where the mean size is within the margin. Agreement between methods doesn't show that they're right.", "quantities": [{"quantity": "the energy of the equation, per molecule, in eV", "members": [{"member": "R–COOH → RCOO* + H*", "rev-vdW-DF2": -3.4, "r²SCAN+rVV10": -3.71, "optB88-vdW": -4.12, "BEEF-vdW": -2.75}, {"member": "R–NH₂ → RNH₂*", "rev-vdW-DF2": -2.95, "r²SCAN+rVV10": -3.18, "optB88-vdW": -3.61, "BEEF-vdW": -2.32}, {"member": "R–OH → RO* + H*", "note": "Protons moved as it relaxed. In each cell the molecules have given 1 to the face, where by the equation they give 2. The values are of the relaxed structure.", "rev-vdW-DF2": -2.9, "r²SCAN+rVV10": -3.12, "optB88-vdW": -3.56, "BEEF-vdW": -2.31}, {"member": "R–PO(OH)₂ → RPO₃H* + H*", "note": "Protons moved as it relaxed. In each cell the molecules have given 1 to the face, where by the equation they give 2. The values are of the relaxed structure.", "rev-vdW-DF2": -4.02, "r²SCAN+rVV10": -4.43, "optB88-vdW": -4.77, "BEEF-vdW": -2.99}, {"member": "R–SH → RS* + H*", "rev-vdW-DF2": -2.7, "r²SCAN+rVV10": -2.92, "optB88-vdW": -3.35, "BEEF-vdW": -1.87}, {"member": "R–SO₃H → RSO₃* + H*", "rev-vdW-DF2": -3.35, "r²SCAN+rVV10": -3.74, "optB88-vdW": -4.11, "BEEF-vdW": -2.57}], "agreement": {"margin": 0.1, "r²SCAN+rVV10 against rev-vdW-DF2": {"on_each_member's_sign": {"agree": 6, "disagree": 0}, "on_each_pair's_order": {"agree": 13, "disagree": 0, "too_close_to_tell": 2}, "mean_difference": -0.297, "mean_absolute_difference_as_percent_of_the_mean_size": 9.2, "mean_absolute_difference_in_changes_between_members_as_percent_of_their_mean_size": 18.1}, "optB88-vdW against rev-vdW-DF2": {"on_each_member's_sign": {"agree": 6, "disagree": 0}, "on_each_pair's_order": {"agree": 13, "disagree": 0, "too_close_to_tell": 2}, "mean_difference": -0.7, "mean_absolute_difference_as_percent_of_the_mean_size": 21.7, "mean_absolute_difference_in_changes_between_members_as_percent_of_their_mean_size": 10.4}, "BEEF-vdW against rev-vdW-DF2": {"on_each_member's_sign": {"agree": 6, "disagree": 0}, "on_each_pair's_order": {"agree": 13, "disagree": 0, "too_close_to_tell": 2}, "mean_difference": 0.752, "mean_absolute_difference_as_percent_of_the_mean_size": 23.3, "mean_absolute_difference_in_changes_between_members_as_percent_of_their_mean_size": 34.5}}}, {"quantity": "the change of work function, in eV"}]}